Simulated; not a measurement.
{"series": "Wet etching by HF with acetic acid, with 3 further water molecules: Si–OSiH₃, with OH or F on the centre", "what_changes": "the number of F groups on the centre", "about": "These values are gathered from the members' own records, and the series may have further members that aren't given here. A pair of members is compared in the methods that have both. The methods disagree on it if two put it in opposite orders, each by more than any stated margin, and it's otherwise too close to tell if one is within that margin. Signs are counted likewise. A percentage is null where the mean size is within the margin. Agreement between methods doesn't show that they're right.", "quantities": [{"quantity": "the free-energy barrier at 25 °C, in kJ/mol, as the largest rise from the separate reactants, their complex or an intermediate", "methods_and_checks": ["Each cluster is a free molecule, whose name gives the bond that breaks after a dash, or as atoms 1 and 2 of its SMILES, and one step's rate isn't a film's etch rate. The functionals' values are def2-TZVPD single points by PySCF 2.15.1, in SMD water unless another continuum is named, on B3LYP-D4's structures, which a learned potential proposed, and with B3LYP-D4's vibrations. Any CCSD(T) is Psi4 1.11's DLPNO, with MP2's correction to the basis limit and ωB97M-V's solvation. The separate reactants are the cluster alone, and the etchant with its waters, each at 1 mol/L but for water, which is pure. Every method's barrier is along the path whose top is the lowest found by ωB97M-V, though it may start from a minimum beside that path, and every method's highest free energy is on that same path, which needn't be the lowest by the other methods. These calculations missed their check against measurements. ωB97M-V's barriers are 13 kJ/mol (17%) off on average for molecules in water, and order 49 of 53 clearly different pairs rightly, but its differences are about as far off as the measured ones are large. Against films' etch rates it's 27 kJ/mol (30%) off for Si, Ge and their compounds, and 44 (54%) too low for metals' oxides. It orders only 24 of 35 clear pairs of films rightly, and wrongly makes nitride faster than silica in dilute HF, and Ge slower than Si in H₂O₂.", "The etchant's parts start together, and the cost of bringing them together from a dilute bath is left out."], "members": [{"member": "Si(OH)₃–OSiH₃", "note": "Associative. Its zero leaves out the coming together of C₂H₄O₂ and HF from a dilute bath, whose free energy is +5 kJ/mol by ωB97M-V at 1 mol/L, from three waters round each. Its record lists a doubt.", "ωB97M-V": 46.2, "PBE0-D3(BJ)": 47.1, "r²SCAN-D4": 39.1, "LC-ωPBE-D3(BJ)": 49.0, "ωB97M-V in C-PCM": 54.7}, {"member": "Si(OH)₂F–OSiH₃", "note": "Associative. Its zero leaves out the coming together of C₂H₄O₂ and HF from a dilute bath, whose free energy is +5 kJ/mol by ωB97M-V at 1 mol/L, from three waters round each.", "ωB97M-V": 42.2, "PBE0-D3(BJ)": 42.1, "r²SCAN-D4": 32.3, "LC-ωPBE-D3(BJ)": 45.6, "ωB97M-V in C-PCM": 51.5}, {"member": "Si(OH)F₂–OSiH₃", "note": "Associative. Its zero leaves out the coming together of C₂H₄O₂ and HF from a dilute bath, whose free energy is +5 kJ/mol by ωB97M-V at 1 mol/L, from three waters round each.", "ωB97M-V": 37.4, "PBE0-D3(BJ)": 38.4, "r²SCAN-D4": 27.0, "LC-ωPBE-D3(BJ)": 38.2, "ωB97M-V in C-PCM": 50.6}, {"member": "SiF₃–OSiH₃", "note": "Associative. Its zero leaves out the coming together of C₂H₄O₂ and HF from a dilute bath, whose free energy is +5 kJ/mol by ωB97M-V at 1 mol/L, from three waters round each.", "ωB97M-V": 28.0, "PBE0-D3(BJ)": 30.9, "r²SCAN-D4": 23.7, "LC-ωPBE-D3(BJ)": 30.2, "ωB97M-V in C-PCM": 38.7}], "agreement": {"margin": 4.0, "all methods": {"on_each_member's_sign": {"agree": 4, "disagree": 0}, "on_each_pair's_order": {"agree": 3, "disagree": 0, "too_close_to_tell": 3}}, "PBE0-D3(BJ) against ωB97M-V": {"on_each_member's_sign": {"agree": 4, "disagree": 0}, "on_each_pair's_order": {"agree": 4, "disagree": 0, "too_close_to_tell": 2}, "mean_difference": 1.17, "mean_absolute_difference_as_percent_of_the_mean_size": 3.2, "mean_absolute_difference_in_changes_between_members_as_percent_of_their_mean_size": 15.3}, "r²SCAN-D4 against ωB97M-V": {"on_each_member's_sign": {"agree": 4, "disagree": 0}, "on_each_pair's_order": {"agree": 4, "disagree": 0, "too_close_to_tell": 2}, "mean_difference": -7.93, "mean_absolute_difference_as_percent_of_the_mean_size": 20.6, "mean_absolute_difference_in_changes_between_members_as_percent_of_their_mean_size": 35.5}, "LC-ωPBE-D3(BJ) against ωB97M-V": {"on_each_member's_sign": {"agree": 4, "disagree": 0}, "on_each_pair's_order": {"agree": 5, "disagree": 0, "too_close_to_tell": 1}, "mean_difference": 2.3, "mean_absolute_difference_as_percent_of_the_mean_size": 6.0, "mean_absolute_difference_in_changes_between_members_as_percent_of_their_mean_size": 14.1}, "ωB97M-V in C-PCM against ωB97M-V": {"on_each_member's_sign": {"agree": 4, "disagree": 0}, "on_each_pair's_order": {"agree": 4, "disagree": 0, "too_close_to_tell": 2}, "mean_difference": 10.4, "mean_absolute_difference_as_percent_of_the_mean_size": 27.1, "mean_absolute_difference_in_changes_between_members_as_percent_of_their_mean_size": 26.1}}}, {"quantity": "the path's highest free energy above the separate reactants at 25 °C, in kJ/mol", "methods_and_checks": ["Each cluster is a free molecule, whose name gives the bond that breaks after a dash, or as atoms 1 and 2 of its SMILES, and one step's rate isn't a film's etch rate. The functionals' values are def2-TZVPD single points by PySCF 2.15.1, in SMD water unless another continuum is named, on B3LYP-D4's structures, which a learned potential proposed, and with B3LYP-D4's vibrations. Any CCSD(T) is Psi4 1.11's DLPNO, with MP2's correction to the basis limit and ωB97M-V's solvation. The separate reactants are the cluster alone, and the etchant with its waters, each at 1 mol/L but for water, which is pure. Every method's barrier is along the path whose top is the lowest found by ωB97M-V, though it may start from a minimum beside that path, and every method's highest free energy is on that same path, which needn't be the lowest by the other methods. These calculations missed their check against measurements. ωB97M-V's barriers are 13 kJ/mol (17%) off on average for molecules in water, and order 49 of 53 clearly different pairs rightly, but its differences are about as far off as the measured ones are large. Against films' etch rates it's 27 kJ/mol (30%) off for Si, Ge and their compounds, and 44 (54%) too low for metals' oxides. It orders only 24 of 35 clear pairs of films rightly, and wrongly makes nitride faster than silica in dilute HF, and Ge slower than Si in H₂O₂.", "The etchant's parts start together, and the cost of bringing them together from a dilute bath is left out."], "members": [{"member": "Si(OH)₃–OSiH₃", "ωB97M-V": 46.2, "PBE0-D3(BJ)": 47.1, "r²SCAN-D4": 39.1, "LC-ωPBE-D3(BJ)": 49.0, "ωB97M-V in C-PCM": 54.7}, {"member": "Si(OH)₂F–OSiH₃", "ωB97M-V": 42.2, "PBE0-D3(BJ)": 42.1, "r²SCAN-D4": 32.3, "LC-ωPBE-D3(BJ)": 45.6, "ωB97M-V in C-PCM": 51.5}, {"member": "Si(OH)F₂–OSiH₃", "ωB97M-V": 37.4, "PBE0-D3(BJ)": 38.4, "r²SCAN-D4": 27.0, "LC-ωPBE-D3(BJ)": 38.2, "ωB97M-V in C-PCM": 50.6}, {"member": "SiF₃–OSiH₃", "ωB97M-V": 24.9, "PBE0-D3(BJ)": 30.9, "r²SCAN-D4": 21.0, "LC-ωPBE-D3(BJ)": 27.5, "ωB97M-V in C-PCM": 38.7}], "agreement": {"margin": 4.0, "all methods": {"on_each_member's_sign": {"agree": 4, "disagree": 0}, "on_each_pair's_order": {"agree": 4, "disagree": 0, "too_close_to_tell": 2}}, "PBE0-D3(BJ) against ωB97M-V": {"on_each_member's_sign": {"agree": 4, "disagree": 0}, "on_each_pair's_order": {"agree": 4, "disagree": 0, "too_close_to_tell": 2}, "mean_difference": 1.95, "mean_absolute_difference_as_percent_of_the_mean_size": 5.3, "mean_absolute_difference_in_changes_between_members_as_percent_of_their_mean_size": 26.8}, "r²SCAN-D4 against ωB97M-V": {"on_each_member's_sign": {"agree": 4, "disagree": 0}, "on_each_pair's_order": {"agree": 5, "disagree": 0, "too_close_to_tell": 1}, "mean_difference": -7.83, "mean_absolute_difference_as_percent_of_the_mean_size": 20.8, "mean_absolute_difference_in_changes_between_members_as_percent_of_their_mean_size": 32.5}, "LC-ωPBE-D3(BJ) against ωB97M-V": {"on_each_member's_sign": {"agree": 4, "disagree": 0}, "on_each_pair's_order": {"agree": 5, "disagree": 0, "too_close_to_tell": 1}, "mean_difference": 2.4, "mean_absolute_difference_as_percent_of_the_mean_size": 6.4, "mean_absolute_difference_in_changes_between_members_as_percent_of_their_mean_size": 11.6}, "ωB97M-V in C-PCM against ωB97M-V": {"on_each_member's_sign": {"agree": 4, "disagree": 0}, "on_each_pair's_order": {"agree": 4, "disagree": 0, "too_close_to_tell": 2}, "mean_difference": 11.2, "mean_absolute_difference_as_percent_of_the_mean_size": 29.7, "mean_absolute_difference_in_changes_between_members_as_percent_of_their_mean_size": 28.8}}}]}